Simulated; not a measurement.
{"formula": "ScZn3P3", "space_group": "P6_3/mmc", "property": "Bader charges", "method": {"name": "r²SCAN, with Bader's analysis of the density", "program": "our DFT code", "known_error": "In our tests on over 100 crystals, our DFT code's and VASP's mean charges of an element differed by 0.01 e in the median, and by about 0.3 e at most, in perchlorates, where our DFT code's match a calculation with all the electrons."}, "notes": ["Sites are numbered by element in the order of the structure's list, and are given only where an element's atoms differ by 0.05 e or more.", "A Bader charge is not an oxidation state: in a salt it's usually smaller, and in an alloy it also counts how the atoms share the space.", "Our own script averages the atoms' charges, and gives any maximum of the density on a bond between two like atoms of a non-metal or metalloid to those atoms."], "caution": "The crystal's structure or ground state is in some doubt; see the notes after the results.", "values": {"mean_charges_e": {"Sc": 1.74, "Zn": 0.67, "P": -1.25}, "charges_of_unlike_sites_e": {"P1": -0.96, "P2": -1.4}, "mean_basin_volumes_Å3": {"Sc": 10.9, "Zn": 14.0, "P": 25.0}}, "structure": {"cell": {"a": 3.906, "c": 19.37}, "sites": [["Sc", "2a", 0, 0, 0], ["Zn", "2c", "1/3", "2/3", 0.25], ["Zn", "4f", "1/3", "2/3", 0.6263], ["P", "2d", "1/3", "2/3", 0.75], ["P", "4f", "1/3", "2/3", 0.079]], "relaxed_in": "r²SCAN", "starting_structure": "a guess, made by putting other elements into another crystal's structure, and relaxing or resizing it with learned potentials"}, "ground_state": {"method": "r²SCAN", "program": "our DFT code", "energy_above_hull_meV_per_atom": 16, "magnetic_order": "none"}, "notes_on_the_results": {"notes": ["The remaining notes are on the crystal's structure and ground state.", "In r²SCAN, a gap as narrow as this crystal's is often half the real one, or less."]}, "run_times": {"this_property": ["Our DFT code, r²SCAN single point with Bader charges (14 atoms, 200 k-points): 21 s on 4 vCPUs (AMD EPYC)."]}}